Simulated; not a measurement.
{"film": "amorphous In–Ga–Zn oxide (In:Ga:Zn = 5:1:6)", "defect": "one H in an oxygen vacancy", "series": "Single H atoms in oxygen vacancies in amorphous In–Ga–Zn oxide (In:Ga:Zn = 5:1:6), from site to site", "method": "Plane-wave PAW DFT in our DFT code, at the one k-point (¼, ¼, ¼) and at the film's own fixed lattice. r²SCAN found the structures, with the middle of a smooth cutoff at 330 eV in the searches and then at 540 eV. HSE06, DD-PBE0 and HISS are single points at those structures, at 510 eV. DD-PBE0 has 1/ε∞ = 0.256 of exact exchange, by the film's calculated ε∞, and HISS is a double range-separated hybrid. An even number of electrons was relaxed without spin, and then tested for a lower magnetic state in r²SCAN, but in the hybrids only at saddles with a narrow gap. \"HSE06, relaxed\" is no single point, but has each structure converged again in HSE06. At each charge DFT relaxed starting structures about the site, and for a full shell that stayed there a learned potential proposed more. The lowest form at the site was taken, which needn't be the lowest in the cell. Where hops were searched, it then settled, step by step, into any lower minimum that it reaches with its electrons kept, either over less than 0.2 eV or, if that minimum is no hop away, by a way no higher than its lowest hop. Values are for the settled form unless they say otherwise. Only forms with the H on metal were searched, and a hydroxyl beside trapped electrons may lie lower. Further electrons count as the defect's if a metal within 4.2 Å of the H has a good share of them, so their trap may be a new bond beside it. Some starts at −1 moved metals or an O by 1 to 3 Å to make room for one, and how fast such a form arises is unknown. The learned potential followed up only the first round of those starts, and only where that gave a new or lower form. A hop moves an O or H by over 1.5 Å to another site, or changes what an H is bonded to. It keeps any trapped electrons at every minimum and saddle on its way, and in r²SCAN has a barrier back of at least 0.15 eV. Its barrier is r²SCAN's highest saddle over the start, with no zero-point energy or correction for images. Where it has several, those within 0.1 eV of that one were tested too, and some lower ones, as where its prefactor is large. Its rate adds the waiting time over any of them that lengthens the wait by a quarter or more in some method. An untested one may still be the slowest. A rate is along that one way, and counts no time in any minimum but the start. A hop's end may fall further. A single hop may be undone, so these aren't the activation energies of diffusion. Climbing-image nudged elastic bands (NEBs) ran towards the likeliest neighbouring minima. A saddle was sought at each hump, and any that converged was relaxed down both sides, until saddles, or NEBs with no hump, joined the two ends, or a few rounds had run. The lowest hops found are given, with each sort of end in turn. Rates are from harmonic transition-state theory with quantum modes and no thermal expansion, times Skodje and Truhlar's tunnelling factor for a parabolic barrier. A prefactor is one saddle's rate divided by exp(−barrier/kT), so it includes the zero-point energy, which the barrier leaves out. Every method's rate has r²SCAN's prefactor, in which any other mode within 15 cm⁻¹ of zero counts as 15. The modes are the whole cell's, at the lower cutoff. Structures and charges are r²SCAN's. In, Ga and Zn count as bonded to O within 2.65, 2.35 and 2.5 Å, and to H within 2.45, 2.2 and 2.25. A bond to O is broken or made if it passes that by 0.15 Å on both sides. Coordinates are in Å from the O, the vacant site, the H or the middle of two H.", "film's_making": "The film is modelled by 7 cubic, periodic and stoichiometric cells of 162 atoms, with no surface and no hydrogen of their own. A learned potential cooled each from a melt, at 10 K/ps from 1,900 to 700 K, at no pressure. 1 more of this film's cells was dropped for beginning to crystallise. r²SCAN relaxed the cells to zero pressure, though a cube keeps a shear stress of about 1 GPa, and aged them: it put a vacancy (neutral, and +2) or a proton at each O, or a hydride beside each metal atom, relaxed, undid that and relaxed again, and kept any form that was over 0.04 eV lower with no O–O or metal–metal bond. A wider search can still find lower ones. A sputtered or ALD film isn't made so, and its structure may differ.", "known_errors": "At 34 sites r²SCAN's search was repeated with twice the effort and another seed. Of their 50 lowest barriers, 37 stayed within 0.05 eV. The rest moved by a median of 24%, and three several-fold, mostly as the defect began in another form. At the full cutoff and with opposite finite differences, 12 hops' r²SCAN prefactors moved by 0.08 of a decade (root mean square; 20%), but the harmonic approximation itself wasn't tested. Converged again in cells eight times as large, in r²SCAN at the lower cutoff, 61 barriers moved by 0.10 eV (root mean square; 12% of their mean), and most where the defect rearranges the film widely. Nine more had saddles whose filled level lay over r²SCAN's conduction edge or within 0.3 eV of it, and at least four of those ionised. Even with their electrons kept at the defect, the nine fell by 25% on average (17% in HSE06 at those structures), and two by over 75%. At the same structures, 31 r²SCAN barriers differed in VASP by 0.05 eV (root mean square; 6%). Against the RPA at the same structures, 36 barriers of defects with H were on average 12% lower in r²SCAN, and 7 to 8% in HSE06 and DD-PBE0, while HISS's scattered by 12%. For 24 of bare vacancies, the root mean square difference was 5% in HSE06 and DD-PBE0, 10% in r²SCAN and 14% in HISS.", "lab_check": "We found no measured barrier or rate that is known to be this defect's, so these values are unchecked. Models of films' anneals and transistors' drift that were built on like calculations have missed their tests against measurements.", "cell": {"atoms": "In30 Ga6 Zn36 O90", "side_Å": 12.75, "film's_density_g/cm³": 6.14}, "site": "cell 4, site 115 (InGaZn2), an O that was chosen at random, apart from its cell's others", "charges": [{"charge": "+1", "start": {"vacant_O_site_in_the_perfect_film": {"its_metals_(and_how_many_O_each_has)": "Ga at 1.85 Å (5 O), Zn at 2.00 Å (5 O), In at 2.09 Å (5 O), Zn at 2.11 Å (4 O)", "Bader_charge_e": -1.31, "electron's_potential_energy_over_the_mean_at_O_eV": -0.22}, "hydrogen_is": "H on metal", "hydrogen": [{"nearest_O_Å": 2.404, "its_metals": "Ga at 1.83 Å (4 O), In at 1.87 Å (4 O), Zn at 2.03 Å (4 O)", "Bader_charge_e": -0.48}]}, "search": "48 relaxations at neighbouring places, 25 NEBs and 30 saddles", "hops": [{"hop": "from H on metal to a hydroxyl", "saddles_on_the_way": 1, "H_moves_Å": [2.18], "film's_change": {"furthest_move": "Zn by 0.47 Å", "bonds_broken": "1 Zn–O"}, "saddle": {"its_unstable_mode_moves_most": "H", "hydrogen": [{"nearest_O_Å": 1.441, "next_O_Å": 2.71, "between_those_O_Å": 3.2, "nearest_O's_metals": "Zn at 2.02 Å (4 O), Zn at 2.04 Å (4 O), Zn at 2.14 Å (4 O), Zn at 2.24 Å (4 O)", "its_metals": "Zn at 1.75 Å (4 O), In at 2.17 Å (4 O)", "Bader_charge_e": -0.03}], "atoms_within_3.5_Å_of_the_moving_H_xyz": "H 0.00 0.00 0.00; O -1.11 -0.01 0.92; Zn -0.12 1.74 -0.05; In 0.57 -0.19 -2.08; Zn 0.09 -0.93 2.30; Zn -2.43 -0.72 -0.61; O -1.49 -0.28 -2.24; O 0.57 -2.42 1.22; O 0.44 -2.34 -1.51; O 1.72 2.31 0.51; Ga 2.82 0.79 0.00; Zn 1.96 -2.44 -0.31; Zn -1.98 1.24 2.24; O -1.01 2.72 -1.52; O -0.94 2.83 1.47; O 1.57 0.15 2.96; O 3.22 -1.01 0.15", "imaginary_wavenumber_cm⁻¹": 1333}, "end": {"hydrogen_is": "a hydroxyl", "hydrogen": [{"nearest_O_Å": 0.978, "next_O_Å": 2.72, "between_those_O_Å": 2.89, "nearest_O's_metals": "Zn at 2.00 Å (4 O), Zn at 2.10 Å (4 O), Zn at 2.29 Å (4 O)", "Bader_charge_e": 0.5}], "trapped_electrons": {"of_the_highest_filled_level": "In with 4 O has 14% (and gains 0.57 e), Zn with 3 O has 12% (and gains 0.41 e), Ga with 4 O has 7% (and gains 0.24 e)", "closest_of_those_metals": "In–Zn at 2.72 Å, against 3.19 in the perfect film"}}, "end_over_the_start_eV": {"r²SCAN": 0.5, "HSE06": 0.47, "DD-PBE0": 0.47, "HISS": 0.62, "HSE06, relaxed": 0.47}, "barrier_eV": {"r²SCAN": 1.53, "HSE06": 1.62, "DD-PBE0": 1.64, "HISS": 1.87, "HSE06, relaxed": 1.61}, "barrier's_range_across_methods": {"eV": 0.34, "percent_of_their_mean": 21}, "zero-point_change_eV": -0.08, "rates": {"100 °C": {"prefactor_THz": 2000.0, "log10_of_the_rate_per_second": {"r²SCAN": -5.4, "HSE06": -6.6, "DD-PBE0": -6.8, "HISS": -10.0, "HSE06, relaxed": -6.5}, "range_in_decades": 4.7, "H's_rate_over_D's": 4.3}, "250 °C": {"prefactor_THz": 580.0, "log10_of_the_rate_per_second": {"r²SCAN": 0.0, "HSE06": -0.8, "DD-PBE0": -1.0, "HISS": -3.3, "HSE06, relaxed": -0.8}, "range_in_decades": 3.3, "H's_rate_over_D's": 2.2}, "400 °C": {"prefactor_THz": 380.0, "log10_of_the_rate_per_second": {"r²SCAN": 3.1, "HSE06": 2.5, "DD-PBE0": 2.3, "HISS": 0.6, "HSE06, relaxed": 2.5}, "range_in_decades": 2.6, "H's_rate_over_D's": 1.8}}}, {"hop": "from H on metal to a hydroxyl", "saddles_on_the_way": 1, "H_moves_Å": [2.91], "film's_change": {"furthest_move": "Zn by 1.16 Å", "move_over_0.5_Å": "1 Zn and 1 O", "bonds_broken": "1 Zn–O", "bonds_made": "1 Zn–O"}, "saddle": {"its_unstable_mode_moves_most": "H", "hydrogen": [{"nearest_O_Å": 1.521, "its_metals": "Ga at 2.09 Å (4 O), In at 2.31 Å (4 O)", "Bader_charge_e": -0.06}], "atoms_within_3.5_Å_of_the_moving_H_xyz": "H 0.00 0.00 0.00; O -0.32 -1.25 0.81; Ga 1.63 1.29 -0.18; Zn 1.13 -1.86 -0.65; In -0.35 0.44 -2.24; Zn -1.10 -0.08 2.17; O 2.41 -0.47 -0.06; O -0.44 -1.70 -1.78; O -2.29 0.89 0.90; Zn -1.27 2.33 0.00; O 0.61 2.97 0.35; O 0.32 0.99 2.94; In -1.76 -2.68 -0.32; O -2.41 0.41 -2.27; Zn -3.41 0.06 -0.63", "imaginary_wavenumber_cm⁻¹": 1364}, "end": {"hydrogen_is": "a hydroxyl", "hydrogen": [{"nearest_O_Å": 0.969, "next_O_Å": 2.48, "between_those_O_Å": 3.44, "nearest_O's_metals": "Zn at 1.98 Å (4 O), Zn at 2.03 Å (4 O), In at 2.29 Å (6 O)", "Bader_charge_e": 0.58}], "trapped_electrons": {"of_the_highest_filled_level": "In with 4 O has 18% (and gains 0.67 e), Ga with 4 O has 12% (and gains 0.36 e), Zn with 4 O has 6% (and gains 0.14 e)", "closest_of_those_metals": "In–Zn at 2.78 Å, against 3.19 in the perfect film"}}, "end_over_the_start_eV": {"r²SCAN": -0.34, "HSE06": -0.3, "DD-PBE0": -0.29, "HISS": -0.11, "HSE06, relaxed": -0.32}, "barrier_eV": {"r²SCAN": 1.6, "HSE06": 1.62, "DD-PBE0": 1.64, "HISS": 1.85, "HSE06, relaxed": 1.62}, "barrier's_range_across_methods": {"eV": 0.24, "percent_of_their_mean": 15}, "zero-point_change_eV": -0.09, "rates": {"100 °C": {"prefactor_THz": 1900.0, "log10_of_the_rate_per_second": {"r²SCAN": -6.4, "HSE06": -6.6, "DD-PBE0": -6.9, "HISS": -9.7, "HSE06, relaxed": -6.6}, "range_in_decades": 3.3, "H's_rate_over_D's": 5.2}, "250 °C": {"prefactor_THz": 470.0, "log10_of_the_rate_per_second": {"r²SCAN": -0.8, "HSE06": -1.0, "DD-PBE0": -1.1, "HISS": -3.1, "HSE06, relaxed": -1.0}, "range_in_decades": 2.4, "H's_rate_over_D's": 2.4}, "400 °C": {"prefactor_THz": 290.0, "log10_of_the_rate_per_second": {"r²SCAN": 2.5, "HSE06": 2.3, "DD-PBE0": 2.2, "HISS": 0.6, "HSE06, relaxed": 2.3}, "range_in_decades": 1.8, "H's_rate_over_D's": 1.9}}}, {"hop": "from H on metal to a hydroxyl", "saddles_on_the_way": 1, "H_moves_Å": [2.92], "film's_change": {"furthest_move": "In by 0.50 Å", "bonds_broken": "1 Zn–O", "bonds_made": "1 In–O"}, "saddle": {"its_unstable_mode_moves_most": "H", "hydrogen": [{"nearest_O_Å": 1.576, "its_metals": "Zn at 1.67 Å (3 O), In at 1.97 Å (4 O)", "Bader_charge_e": -0.11}], "atoms_within_3.5_Å_of_the_moving_H_xyz": "H 0.00 0.00 0.00; O -0.96 1.19 -0.38; Zn 0.02 -0.20 1.66; In 0.58 -1.67 -0.88; O 0.85 0.14 -2.21; O -1.48 -1.82 -0.91; Zn 0.41 2.02 -1.54; O 1.82 0.70 1.94; Zn -1.23 2.40 1.15; O -1.19 -1.55 2.42; In -2.99 0.71 -0.78; O -0.85 1.23 2.81; Zn -2.34 -2.22 0.79; Zn -0.76 0.13 -3.30; Zn 2.78 0.43 -1.93; Ga 3.02 -0.70 1.41; O 0.54 3.39 0.44", "imaginary_wavenumber_cm⁻¹": 1043}, "end": {"hydrogen_is": "a hydroxyl", "hydrogen": [{"nearest_O_Å": 0.992, "next_O_Å": 1.81, "between_those_O_Å": 2.78, "nearest_O's_metals": "Zn at 2.04 Å (5 O), Zn at 2.13 Å (5 O), In at 2.24 Å (6 O)", "Bader_charge_e": 0.6}], "trapped_electrons": {"of_the_highest_filled_level": "In with 4 O has 17% (and gains 0.64 e), Zn with 3 O has 10% (and gains 0.26 e), Ga with 4 O has 9% (and gains 0.30 e)", "closest_of_those_metals": "Zn–Ga at 2.81 Å, against 3.11 in the perfect film"}}, "end_over_the_start_eV": {"r²SCAN": -0.05, "HSE06": -0.08, "DD-PBE0": -0.07, "HISS": 0.14, "HSE06, relaxed": -0.09}, "barrier_eV": {"r²SCAN": 1.62, "HSE06": 1.72, "DD-PBE0": 1.73, "HISS": 1.92, "HSE06, relaxed": 1.72}, "barrier's_range_across_methods": {"eV": 0.3, "percent_of_their_mean": 17}, "zero-point_change_eV": -0.05, "rates": {"100 °C": {"prefactor_THz": 260.0, "log10_of_the_rate_per_second": {"r²SCAN": -7.5, "HSE06": -8.8, "DD-PBE0": -9.0, "HISS": -11.5, "HSE06, relaxed": -8.8}, "range_in_decades": 4.1, "H's_rate_over_D's": 2.5}, "250 °C": {"prefactor_THz": 140.0, "log10_of_the_rate_per_second": {"r²SCAN": -1.5, "HSE06": -2.4, "DD-PBE0": -2.5, "HISS": -4.4, "HSE06, relaxed": -2.4}, "range_in_decades": 2.9, "H's_rate_over_D's": 1.8}, "400 °C": {"prefactor_THz": 110.0, "log10_of_the_rate_per_second": {"r²SCAN": 1.9, "HSE06": 1.2, "DD-PBE0": 1.1, "HISS": -0.3, "HSE06, relaxed": 1.2}, "range_in_decades": 2.3, "H's_rate_over_D's": 1.6}}}]}], "note_on_the_runs": "A run of rough relaxations has up to four, with the time of all and the steps of the longest.", "run_times": ["rough r²SCAN relaxations of a search, in our DFT code, 13 runs (162 atoms): 191 to 352 s each on 8 vCPUs (AMD EPYC, Intel Xeon).", "rough r²SCAN bands, with their saddles and descents, in our DFT code, 25 runs (162 atoms): 73 to 1,360 s each on 8 vCPUs (AMD EPYC, Intel Xeon).", "r²SCAN saddle search and single point, in our DFT code, 3 runs (162 atoms): 160 to 200 s each on 8 vCPUs (AMD EPYC).", "single points in HSE06, DD-PBE0, HISS, with the search for lower states, in our DFT code, 6 runs (162 atoms): 36 to 47 s each on one H200.", "HSE06 saddle search and single point, in our DFT code, 3 runs (162 atoms): 26 to 27 s each on one H200.", "r²SCAN relaxation and single point, in our DFT code, 3 runs (162 atoms): 158 to 210 s each on 8 vCPUs (AMD EPYC).", "HSE06 relaxation and single point, in our DFT code, 3 runs (162 atoms): 21 to 22 s each on one H200.", "the whole cell's rough r²SCAN force constants, by finite differences, in our DFT code, 4 runs (162 atoms): 157 to 171 s each on one H200."]}